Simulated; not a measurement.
{"formula": "Fr3RbS2", "space_group": "P-4m2", "property": "Bader charges", "method": {"name": "r²SCAN+rVV10, with Bader's analysis of the density", "program": "our DFT code", "known_error": "In our tests on over 100 crystals, our DFT code's and VASP's mean charges of an element differed by 0.01 e in the median, and by about 0.3 e at most, in perchlorates, where our DFT code's match a calculation with all the electrons."}, "notes": ["A Bader charge is not an oxidation state: in a salt it's usually smaller, and in an alloy it also counts how the atoms share the space.", "Our own script averages the atoms' charges, and gives any maximum of the density on a bond between two like atoms of a non-metal or metalloid to those atoms.", "The values leave out spin–orbit coupling.", "The remaining notes are on the crystal's structure and ground state.", "Nearly all the compounds of Fr from which the hull is built are copies of like elements' compounds, so a missing competing phase is likelier than usual.", "The gap in r²SCAN+rVV10 is typically 20 to 30% too narrow, by our tests."], "values": {"mean_charges_e": {"Fr": 0.74, "Rb": 0.79, "S": -1.5}, "mean_basin_volumes_Å3": {"Fr": 44.2, "Rb": 31.1, "S": 43.3}}, "structure": {"cell": {"a": 5.744, "c": 8.119}, "sites": [["Fr", "1a", 0, 0, 0], ["Fr", "1b", 0.5, 0.5, 0], ["Fr", "1c", 0.5, 0.5, 0.5], ["Rb", "1d", 0, 0, 0.5], ["S", "2g", 0, 0.5, 0.2582]], "relaxed_in": "r²SCAN+rVV10", "starting_structure": "a guess, made by putting other elements into another crystal's structure, with its cell estimated from like compounds, by learned potentials and a fit to DFT's volumes"}, "ground_state": {"method": "r²SCAN+rVV10", "program": "our DFT code", "energy_above_hull_meV_per_atom": 28, "magnetic_order": "none"}, "notes_on_the_results": {"notes": ["The basins leave out 7% of the cell, where the density is under 0.001 electrons per bohr³."]}, "run_times": {"this_property": ["Our DFT code, r²SCAN+rVV10 single point with Bader charges (6 atoms, 150 k-points): 42 s on 4 vCPUs (Intel Xeon)."]}}